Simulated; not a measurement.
{"title": "Ca dissolved in NbO-type WN", "series": ["Ca in conducting nitrides, between the sites", "Ca in conducting nitrides, on a metal's site", "Guests in NbO-type WN, between the sites", "Guests in NbO-type WN, on the W site"], "method": "Plane-wave PAW DFT in our DFT code, in a neutral periodic cell of the ideal crystal, of fixed size, at 0 K, with no zero-point energy or spin–orbit coupling. The learned potential PET-OMat-S 1.0 proposed starting structures, and gives none of the values. r²SCAN relaxed them with quicker settings: a 2×2×2 k-mesh, a smearing of 0.2 eV, coarser grids, larger cores for a host's late metals, and plane waves that fade out around 390 eV. r²SCAN's energies are single points at those structures, on a 6×6×6 mesh (interpolated from a coarser one) with that cutoff at 510 eV and a search for lower electronic and magnetic states, and are extrapolated from a smearing of 0.1 eV to none. PBEsol, RPBE and optB86b-vdW gave single points on the coarse mesh, with spin only where r²SCAN has moments and with those structures stretched to each one's own lattice, and take r²SCAN's correction for the mesh.", "definitions": "A solution energy is that of putting one guest atom in the crystal, and is positive where that costs energy. The guest comes from face-centred cubic Ca. A removed host atom goes to a reservoir at either of two limits. Each is where the host meets that pure element (body-centred cubic W; N₂ gas) or, if that comes first, where the other element's vacancies cost nothing. Each method has its own limits, which are named as in r²SCAN. These are outer bounds, which ignore antisites, the host's other compounds and any that the guest would form. A relaxation volume is by how much the defect would swell a free crystal, from the cell's pressure. The strain energy is roughly what that swelling would take off the solution energy, and hasn't been taken off. A route's highest saddle includes the making of any vacancy, and so is its activation energy in equilibrium, along its easiest direction. Routes and sites that aren't listed aren't compared, and may be lower.", "known_errors": "These solution energies haven't been checked against measurements. Interstitials' barriers in compounds haven't been checked against measurements. In tests, a final mesh 1.6 times as dense moved 9 solution energies by 0.03 eV on average (0.9% of their size, and 0.06 eV at most). Cells of twice the size moved 15 solution energies by 0.05 eV on average (1.4% of their size, and 0.19 eV at most). VASP in our DFT code's place moved 9 solution energies by 0.01 eV on average (0.3% of their size, and 0.03 eV at most).", "host": {"name": "NbO-type WN", "structure": "NbO type, which is rock salt with ordered vacancies on a quarter of both sites", "space_group": "Pm-3m (221)", "r²SCAN lattice constants, Å": [4.101, 4.101, 4.101], "r²SCAN bulk modulus, GPa": 371, "supercell": "96 sites, at least 11.6 Å from their images", "formation energy, eV per atom": {"r²SCAN": -0.48, "PBEsol": -0.55, "RPBE": -0.24, "optB86b-vdW": -0.54}, "r²SCAN mean Bader charges, e": {"W": 1.51, "N": -1.51}, "r²SCAN chemical potentials, in eV from the pure elements'": {"W-rich": {"W": 0.0, "N": -0.96}, "N-rich": {"W": -0.96, "N": 0.0}}}, "sites": {"on the W site": {"solution energy, eV": {"against pure W": {"r²SCAN": 2.51, "PBEsol": 2.7, "RPBE": 2.57, "optB86b-vdW": 2.39}, "W-rich": {"r²SCAN": 2.51, "PBEsol": 2.7, "RPBE": 2.57, "optB86b-vdW": 2.39}, "N-rich": {"r²SCAN": 1.55, "PBEsol": 1.61, "RPBE": 2.09, "optB86b-vdW": 1.31}}, "agreement": "r²SCAN, PBEsol, RPBE and optB86b-vdW put its value against pure W from 2.39 to 2.70 eV, a spread of 12% of r²SCAN's value.", "in r²SCAN": {"guest's nearest atoms' distances, Å": {"N": [2.2, 2.2, 2.2, 2.2]}, "guest's Bader charge, e": 1.29, "guest's Bader volume, Å³": 9.6, "guest's moment, μB": 0.0, "relaxation volume, Å³": 7.2, "those distances in the perfect crystal, Å": {"N": [2.05, 2.05, 2.05, 2.05]}, "guest's distance from the site, Å": 0.0, "largest move of a host atom, Å": 0.15, "strain energy of the fixed cell, eV": 0.05, "atoms around the guest (x y z from it, Å)": "N 2.20 0.00 0.00; N -2.20 0.00 0.00; N 0.00 0.00 -2.20; N 0.00 0.00 2.20; W 2.13 -2.03 0.00; W -2.13 2.03 0.00; W -2.13 -2.03 0.00; W 2.13 2.03 0.00; W 0.00 -2.04 -2.13; W 0.00 2.04 -2.13; W 0.00 2.04 2.13; W 0.00 -2.04 2.13"}}, "added, as an interstitial": {"solution energy, eV": {"r²SCAN": 0.9, "PBEsol": 0.36, "RPBE": 1.15, "optB86b-vdW": 0.3}, "agreement": "r²SCAN, PBEsol, RPBE and optB86b-vdW put it from 0.30 to 1.15 eV, a spread of 94% of r²SCAN's value.", "in r²SCAN": {"form": "The guest lies off the sites, 2.05 Å from the nearest.", "guest's nearest atoms' distances, Å": {"N": [2.17, 2.17, 2.17, 2.17, 2.17, 2.17]}, "guest's Bader charge, e": 1.24, "guest's Bader volume, Å³": 8.4, "guest's moment, μB": 0.0, "relaxation volume, Å³": 10.8, "atoms around the guest (x y z from it, Å)": "N 2.17 0.00 0.00; N 0.00 -2.17 0.00; N 0.00 2.17 0.00; N -2.17 0.00 0.00; N 0.00 0.00 2.17; N 0.00 0.00 -2.17; W 0.00 2.10 2.10; W 2.10 0.00 -2.10; W -2.10 0.00 -2.10; W 0.00 -2.10 -2.10; W 0.00 -2.10 2.10; W -2.10 0.00 2.10; W 2.11 0.00 2.10; W 0.00 2.11 -2.10; W -2.11 -2.11 0.00; W -2.11 2.11 0.00; W 2.11 2.11 0.00; W 2.11 -2.11 0.00", "strain energy of the fixed cell, eV": 0.12}}}, "compared": {"W-rich": {"lowest of these sites": {"r²SCAN": "interstitial", "PBEsol": "interstitial", "RPBE": "interstitial", "optB86b-vdW": "interstitial"}, "each route's highest saddle over the guest on its lowest site, eV": {"as an interstitial": {"r²SCAN": 6.62, "PBEsol": 6.8, "RPBE": 6.36, "optB86b-vdW": 6.56}}}, "N-rich": {"lowest of these sites": {"r²SCAN": "interstitial", "PBEsol": "interstitial", "RPBE": "interstitial", "optB86b-vdW": "interstitial"}, "each route's highest saddle over the guest on its lowest site, eV": {"as an interstitial": {"r²SCAN": 6.62, "PBEsol": 6.8, "RPBE": 6.36, "optB86b-vdW": 6.56}}}}, "run_times": ["r²SCAN relaxation of the perfect supercell, in our DFT code (96 atoms): 46 s on 16 vCPUs (AMD EPYC).", "r²SCAN single points at the full cutoff, on the fine mesh with a search for lower electronic states, and on the coarse mesh, in our DFT code (96 atoms): 579 s on 16 vCPUs (AMD EPYC).", "single points in PBEsol, RPBE, optB86b-vdW, in our DFT code (96 atoms): 85 s on 8 vCPUs (AMD EPYC).", "relaxations of a reference crystal or molecule in each functional, in our DFT code, 8 runs (1 to 6 atoms): 7 to 14 s each on 8 vCPUs (AMD EPYC).", "a search for single sites' forms with the learned potential PET-OMat-S 1.0, which only proposes structures (96 atoms): 76 s on 4 vCPUs (AMD EPYC).", "r²SCAN relaxations of one site, in our DFT code (96 atoms): 70 s on 8 vCPUs (AMD EPYC 9755).", "r²SCAN single points at the full cutoff, on the fine mesh with a search for lower electronic states, and on the coarse mesh, in our DFT code, 3 runs (96 to 97 atoms): 34 to 53 s each on one H100.", "single points in PBEsol, RPBE, optB86b-vdW, in our DFT code, 2 runs (96 to 97 atoms): 9 to 31 s each on one H100.", "a search for forms and paths with the learned potential PET-OMat-S 1.0, which only proposes structures, 2 runs (97 atoms): 1,337 to 1,668 s each on 8 vCPUs (AMD EPYC, Intel Xeon).", "a stretch of the search for the lowest path, which is many r²SCAN relaxations and elastic bands, in our DFT code, 2 runs (97 atoms): 122 to 192 s each on one H100.", "a search for forms and paths with the learned potential PET-MAD-S 1.6, which only proposes structures (97 atoms): 1,909 s on 8 vCPUs (Intel Xeon)."]}